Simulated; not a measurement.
{"material": "P6₃/mmc ZrNi₃(10-11) on C2/c GdNbO₄(110)", "family": "metals on semiconductors and insulators", "design": {"substrate": "GdNbO4", "film": "ZrNi3", "fit": 1}, "method": "One abrupt interface between two stoichiometric slabs in vacuum, at 0 K, with the film strained to the substrate. Indices are on the axes of each space group's standard setting. Each crystal was relaxed beforehand in r²SCAN+rVV10 in VASP. The learned potential PET-MAD ranked its faces and endings, and with D3 chose the arrangement, and but for magnetic metals and some other magnets set the film's thinning and inner displacements and each slab's far face, which DFT holds as they are. r²SCAN+rVV10 in our DFT code (PAW, 480 eV, dipole correction) relaxed up to 6 Å on each side of the interface, and the same atoms of each slab alone, for up to three pairs of endings. The values are those of the pair with the highest work of separation less the cost of its two cuts, which is the potential's less what the bare slabs gain in DFT. Band edges are those of the unstrained bulk crystals in HSE06, plus any spin–orbit shift from r²SCAN in VASP, lined up by the atoms' potentials in each slab's middle, and followed to the interface along any field there.", "check_against_measurements": {"summary": "The barriers were compared with published measurements on 249 pairs, whatever face was measured and with a pair's two barriers related by its measured gap, and were 0.45 eV off for electrons and 0.53 for holes (root mean square), with the largest misses on wide gaps. Their differences between two substrates under one metal beat predicting none, though for electrons only narrowly without the gaps of over 5 eV, but those between two metals on one substrate didn't: they were 0.44 eV off against 0.38, though 70% of those measured at 0.2 eV or more had the right sign. The works were compared with those of 62 pairs, mostly from liquid drops on ceramics or glass and then raised by 28% (the median by which the solid metals' calculated surface energies exceed their liquids' measured surface tensions), and were 0.76 J/m² too high on average, most of all on nitrides, SiC and diamond, and their differences were worse than predicting none (1.04 against 0.54 J/m²). The dipole is unchecked. Where two metals' barriers were calculated to differ by 0.65 eV or more, the measured difference was typically a third of that, so a ranking of metals is the calculation's, and may not hold in real contacts. The 25 electron barriers that were calculated at 0.6 eV or less, with 1.5 eV or more for holes, were 0.5 eV too low on average. About a fifth of the library was added after this comparison: most of its magnets, ordered alloys and semimetals, every crystal of over 24 atoms, and those with Pr, Nd or a noble gas. Eleven electron barriers with those metals, seven of them Cr's, were then 0.77 eV off, or 0.43 without Cr on BN, which was 2.2 eV too low. Three more were stopped unfinished.", "properties": {"electron barrier": {"bar": "missed, with an error in a change of substrate of 0.63 eV, against a bar of 0.40 and 1.31 for predicting no change", "least_change_taken_as_resolved": "0.65 eV"}, "hole barrier": {"bar": "missed, with an error in a change of substrate of 0.80 eV, against a bar of 0.40 and 1.71 for predicting no change", "least_change_taken_as_resolved": "0.8 eV"}}, "failed": {"a barrier's change between two metals on one substrate": "an error of 0.44 eV, against a bar of 0.40 and 0.38 for predicting no change", "work of separation": "an error in a change of 1.04 J/m², against a bar of 0.45 and 0.54 for predicting no change"}}, "known_limit": "Against measurements of liquid metals on crystals with a gap, this method's works of separation did worse than predicting no change. They are those of ideal, clean faces, and can be many times the measured ones, above all on diamond, SiC and nitrides. Where our DFT code holds a lanthanide's 4f shell in the core, it uses pslibrary's PAW files with an added f projector. That projector was set by agreement with VASP, so a repeat in VASP isn't wholly independent.", "warnings": ["The 4f electrons of Gd are held in the core, as for a trivalent atom, by pslibrary's PAW files with an added f projector that was set by agreement with VASP.", "Nothing tests how far the two crystals would react in time, or whether this interface could be grown. Other faces, endings or oxygen contents can give very different values."], "substrate": {"formula": "GdNbO4", "space_group": "C2/c", "lattice_lengths_A": [7.089, 11.015, 5.095], "face": "(110)", "cells_in_the_ending": 1, "outer_planes_before_relaxing": "GdO, O at 0.5 Å, O at 0.8 Å, NbO at 1.4 Å", "on_the_relaxed_bare_face": "each element's outermost atom lies at a depth of 0.0 Å for O, 0.4 Å for Gd and 1.3 Å for Nb", "hse06_gap_eV": 5.19, "r2scan_rvv10_gap_without_spin_orbit_coupling_eV": 4.12, "spin_orbit_coupling_included": true, "bare_ionisation_energy_eV": 6.19, "bare_electron_affinity_eV": 1.0}, "film": {"formula": "ZrNi3", "space_group": "P6_3/mmc", "lattice_lengths_A": [5.248, 5.248, 4.263], "face": "(10-11)", "cells_in_the_ending": 1, "outer_planes_before_relaxing": "Ni₂, ZrNi at 1.0 Å, ZrNi at 1.5 Å, Ni₂ at 2.5 Å", "on_the_relaxed_bare_face": "each element's outermost atom lies at a depth of 0.0 Å for Ni and 0.8 Å for Zr", "note": "The lattice lengths are the unstrained crystal's, and the bare levels the strained film's.", "bare_work_function_eV": 4.44}, "fit": "1 cell of ZrNi₃(10-11) on 1 of GdNbO₄(110), with [1-210] along [001], in 31.1 Å² and 80 atoms; the film is strained by −0.7% and −4.1% in the plane and +2.3% along its normal", "values": {"electron_barrier_eV": 1.25, "hole_barrier_eV": 3.94, "work_of_separation_J_per_m2": 2.16, "shortest_distance_across_A": 1.93, "interface_dipole_eV": 2.19}, "standard_errors": {"work_of_separation_J_per_m2": 0.04, "electron_barrier_eV": 0.03, "hole_barrier_eV": 0.03, "interface_dipole_eV": 0.29, "shortest_distance_across_A": 0.15}, "definitions": {"electron_barrier_eV": "The substrate's conduction edge less the Fermi level.", "hole_barrier_eV": "The Fermi level less the substrate's valence edge.", "work_of_separation_J_per_m2": "The energy to part the interface into two relaxed slabs, with the film still strained.", "shortest_distance_across_A": "The shortest distance between an atom of the substrate and one of the film.", "interface_dipole_eV": "How far joining raises the film's levels against the substrate's, from where a common vacuum level puts them.", "standard_errors": "Rough allowances for tied endings, a field in a slab, charge in r²SCAN's bands or a semimetal's gap on the k-mesh. They aren't statistical, and leave out the method's own error."}, "search": ["the learned potential PET-MAD, with D3's dispersion, relaxed 48 placings of 3 pairs of endings, and has a work of separation of 2.20 J/m² for this one", "GdNbO₄ ends, before relaxing and in one cell of its face, in GdO, O at 0.5 Å, O at 0.8 Å, NbO at 1.4 Å", "ZrNi₃ ends, before relaxing and in one cell of its face, in Ni₂, ZrNi at 1.0 Å, ZrNi at 1.5 Å, Ni₂ at 2.5 Å", "the potential has no spin, and was given Y in place of Gd"], "other_endings": ["in the same DFT with ZrNi₃ ending in ZrNi, ZrNi at 0.5 Å, Ni₂ at 1.5 Å, Ni₂ at 2.1 Å, which ranks 0.04 J/m² behind: electron barrier 1.31 eV, hole barrier 3.87 eV, dipole +1.62 eV and work of separation 2.24 J/m², with a bare work function of 3.93 eV for ZrNi₃ and Zr–O nearest across (its joined cell's furthest atom, of O, moved 0.38 Å)", "in the same DFT with ZrNi₃ ending in Ni₂, Ni₂ at 0.6 Å, ZrNi at 1.6 Å, ZrNi at 2.1 Å, which ranks 0.28 J/m² behind: electron barrier 1.66 eV, hole barrier 3.52 eV, dipole +2.03 eV and work of separation 1.99 J/m², with a bare work function of 4.70 eV for ZrNi₃ and Ni–O nearest across (its joined cell's furthest atom, of Ni, moved 0.29 Å)", "another pair of endings ties with the first, in this ranking or in the potential's alone, so its values could have come first"], "bonding": "shortest distance across 1.93 Å (Ni–O, the film's atom first); contacts within 1.17 times their covalent radii and 0.7 Å of both atoms' shortest: Ni–O 6.4 per nm² at 1.93–2.03 Å, Zr–O 3.2 per nm² at 2.11 Å, Zr–Gd 3.2 per nm² at 3.25 Å, Ni–Gd 3.2 per nm² at 3.28 Å", "structure": {"cell_A": [[5.095, 0.0, 0.0], [-2.349, 6.114, 0.0], [0.0, 0.0, 44.8]], "symbols": "Gd O O O Nb O O Nb O O O Gd Gd O O O Nb O O Nb O O O Gd Gd O O O Nb O O Nb O O O Gd Gd O O O Nb O O Nb O O O Gd Ni Ni Zr Ni Ni Zr Ni Ni Ni Ni Zr Ni Ni Zr Ni Ni Ni Ni Zr Ni Ni Zr Ni Ni Ni Ni Zr Ni Ni Zr Ni Ni", "substrate_atoms": 48, "positions_from_the_learned_potential_A": [[0.2, 4.34, 7.28], [1.64, 6.08, 6.81], [1.02, 2.26, 7.39], [3.65, 2.84, 7.72], [-0.14, 0.91, 8.06], [-1.14, 5.7, 8.39], [1.31, 4.39, 9.07], [2.51, 2.93, 9.24], [3.85, 1.06, 9.65], [1.35, 1.69, 10.11], [-1.4, 3.66, 10.46], [-0.09, 5.66, 10.51], [-0.26, 2.08, 11.71], [1.04, 4.05, 11.74], [-1.68, 6.01, 12.14], [3.22, 0.53, 12.45], [2.27, 4.71, 12.96], [3.46, 3.31, 13.22], [0.88, 2.1, 13.71], [2.07, 0.71, 13.97], [1.12, 4.88, 14.48], [-1.43, 5.52, 14.79], [3.26, 1.37, 15.23], [-0.48, 3.33, 15.24], [2.07, 5.89, 16.47], [0.68, 1.74, 16.49], [3.02, 3.71, 16.92], [0.47, 4.34, 17.23], [1.87, 2.4, 17.74], [3.06, 1.01, 18.0], [-1.87, 5.91, 18.5], [-0.68, 4.52, 18.76], [0.72, 2.58, 19.27], [3.27, 3.21, 19.57], [0.54, 5.19, 19.99], [4.22, 1.03, 19.96], [1.67, 3.59, 21.17], [-2.12, 5.58, 21.29], [2.67, 1.4, 21.68], [0.12, 2.04, 22.05], [1.47, 0.15, 22.49], [0.27, 4.81, 22.65], [2.73, 3.5, 23.24], [4.0, 2.15, 23.52], [0.3, 0.33, 24.05], [2.85, 0.78, 24.23], [-0.15, 3.22, 24.8], [1.48, 4.8, 24.52], [0.71, 3.75, 37.98], [3.35, 3.75, 37.99], [1.98, 1.7, 37.14], [-0.56, 1.96, 36.92], [-0.47, 5.29, 36.53], [2.08, 5.46, 36.67], [3.31, 3.41, 35.5], [0.74, 3.4, 35.51], [0.61, 0.95, 34.98], [3.27, 0.95, 34.97], [-0.47, 5.04, 33.91], [2.08, 5.14, 33.9], [-0.57, 2.44, 33.48], [1.98, 2.54, 33.39], [3.26, 0.52, 32.37], [0.58, 0.52, 32.39], [3.24, 4.2, 31.8], [0.83, 4.2, 31.78], [-0.56, 2.18, 30.76], [1.98, 2.29, 30.66], [2.07, 5.7, 30.31], [-0.47, 5.82, 30.24], [0.78, 3.78, 29.18], [3.25, 3.78, 29.2], [3.15, 1.37, 28.59], [0.72, 1.37, 28.54], [2.08, 5.46, 27.67], [-0.46, 5.5, 27.65], [1.98, 2.88, 27.2], [-0.57, 3.02, 26.86], [0.6, 0.74, 26.02], [3.01, 0.96, 26.13]], "relaxed_positions_A": [[0.2, 4.34, 7.28], [1.64, 6.08, 6.81], [1.02, 2.26, 7.39], [3.65, 2.84, 7.72], [-0.14, 0.91, 8.06], [-1.14, 5.7, 8.39], [1.31, 4.39, 9.07], [2.51, 2.93, 9.24], [3.85, 1.06, 9.65], [1.35, 1.69, 10.11], [-1.4, 3.66, 10.46], [-0.09, 5.66, 10.51], [-0.26, 2.08, 11.71], [1.04, 4.05, 11.74], [-1.68, 6.01, 12.14], [3.22, 0.53, 12.45], [2.27, 4.71, 12.96], [3.46, 3.31, 13.22], [0.88, 2.1, 13.71], [2.07, 0.71, 13.97], [1.12, 4.88, 14.48], [-1.43, 5.52, 14.79], [3.26, 1.37, 15.23], [-0.48, 3.33, 15.24], [2.07, 5.89, 16.47], [0.68, 1.74, 16.49], [3.02, 3.71, 16.92], [0.47, 4.34, 17.23], [1.87, 2.4, 17.74], [3.06, 1.01, 18.0], [-1.87, 5.91, 18.5], [-0.68, 4.52, 18.76], [0.72, 2.58, 19.27], [3.27, 3.21, 19.57], [0.52, 5.19, 19.99], [4.22, 1.03, 20.03], [1.66, 3.59, 21.24], [-2.12, 5.57, 21.34], [2.64, 1.4, 21.7], [0.1, 2.04, 22.1], [1.45, 0.16, 22.56], [0.26, 4.82, 22.69], [2.74, 3.52, 23.3], [4.0, 2.16, 23.61], [0.31, 0.38, 24.12], [2.83, 0.79, 24.28], [-0.16, 3.24, 24.86], [1.48, 4.81, 24.62], [0.69, 3.76, 38.05], [3.33, 3.76, 38.05], [1.96, 1.71, 37.21], [-0.58, 1.98, 36.99], [-0.49, 5.31, 36.6], [2.06, 5.48, 36.74], [3.29, 3.43, 35.57], [0.72, 3.42, 35.58], [0.59, 0.96, 35.05], [3.25, 0.97, 35.04], [-0.49, 5.05, 33.98], [2.06, 5.15, 33.97], [-0.59, 2.46, 33.54], [1.96, 2.55, 33.45], [3.24, 0.54, 32.44], [0.56, 0.53, 32.45], [3.22, 4.21, 31.86], [0.81, 4.22, 31.85], [-0.58, 2.19, 30.83], [1.97, 2.3, 30.74], [2.05, 5.72, 30.37], [-0.5, 5.84, 30.28], [0.77, 3.8, 29.26], [3.23, 3.8, 29.28], [3.13, 1.4, 28.66], [0.69, 1.4, 28.6], [2.06, 5.47, 27.74], [-0.48, 5.52, 27.67], [1.95, 2.92, 27.26], [-0.59, 3.05, 26.92], [0.59, 0.79, 26.09], [2.98, 1.02, 26.19]], "largest_force_eV_per_A": 0.064}, "run_times": ["structure search with the learned potential PET-MAD and D3 (80 atoms): 262 s on 16 vCPUs (AMD EPYC).", "r²SCAN+rVV10 potentials and edges of a bulk crystal in our DFT code (12 atoms): 18 s on 16 vCPUs (AMD EPYC).", "HSE06 band edges of a bulk crystal in our DFT code (12 atoms): 48 s on 16 vCPUs (AMD EPYC).", "r²SCAN+rVV10 relaxation of a slab in our DFT code, 5 runs (48 to 80 atoms): 187 to 4,106 s each on 16 vCPUs (Intel Xeon).", "r²SCAN+rVV10 single point of a slab in our DFT code, 4 runs (48 to 80 atoms): 288 to 2,415 s each on 16 vCPUs (Intel Xeon).", "r²SCAN+rVV10 relaxation of a slab in our DFT code, 3 runs (32 atoms): 45 to 101 s each on 16 vCPUs (AMD EPYC, Intel Xeon).", "r²SCAN+rVV10 single point of a slab in our DFT code, 3 runs (32 atoms): 61 to 72 s each on 16 vCPUs (Intel Xeon)."]}